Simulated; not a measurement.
{"property": "how strain changes a point defect's energies", "host": "4H-SiC", "formula": "SiC", "defect": "P on a site of Si paired with a vacancy of C", "symbol": "P_Si–v_C", "method": "Plane-wave PAW DFT, in a supercell of 400 sites with one k-point at Γ, Gaussian smearing of 0.01 eV and no symmetry, at 0 K and without vibrations, dispersion or spin–orbit coupling. Each charge starts from its own lowest site, structure and spin, which a search of many sites, rebonded shapes and random moves had found in r²SCAN and HSE06, without strain and with an older build. HSE06 relaxed the atoms to 0.005 eV/Å without strain, and to 0.01 at each strain of the series. DD-r²SCAN and r²SCAN each moved the atoms again, without strain. Each method has its own lattice and elastic constants, and its cutoff's middle is 390 eV in HSE06, 450 eV in DD-r²SCAN and 450 eV in r²SCAN. DD-r²SCAN is a dielectric-dependent global hybrid on r²SCAN, whose 15.1% of exact exchange is the inverse of r²SCAN's optical permittivity. G₀W₀ gives only the slope of the host's gap, on r²SCAN's orbitals and lattice and among 6×6×2 k-points. Each relaxed cell was searched for lower electronic states, with an open shell's net spin held. A strained one starts from the unstrained structure and magnetic order, so another form may come lower under strain. Dipoles come from the stress less the perfect supercell's, averaged over the defect's own symmetry. Charged formation energies have Kumagai and Oba's correction, with r²SCAN's static permittivity and its slope in the strain. Their dipoles take the band edge's own slope, in place of the program's estimated offset.", "known_error": "Against measurements, and as a share of their mean size, HSE06 missed the volumes of 12 dopants in Si, Ge, GaAs and diamond by 20% on average, the pressure shifts of 16 levels in Si, Ge, GaAs and InP by 19%, and the traceless dipoles of 6 defects in Si and diamond by 26%, with every clear sign right. Most of those levels' shifts are largely the band's own. No other host was checked, and so no oxide or nitride.", "definitions": "Strain and stress are positive in tension. The conventional cell's a lies along x and its b in the plane of x and y, and tensors are listed as xx, yy, zz, yz, xz and xy. The elastic dipole is minus the formation energy's slope in the strain, with the atoms' chemical potentials fixed. The relaxation volume is that energy's slope in the pressure, where 1 Å³ is 6.24 meV/GPa. It's the crystal's change of volume at a fixed number of sites. An atom's listed neighbours are only its nearest, and may leave out bonds that are over about a tenth longer. So these volumes and the series leave out the new site that a vacancy's atom may take elsewhere, which its formation volume and enthalpy would include. A charged defect's values depend on where its electrons go, and have the Fermi level tied to the valence band's top unless they name the conduction band. Where a strain splits either edge, dipoles and slopes take its mean, while the series takes the highest valence state and the lowest conduction one. Under biaxial strain the crystal is a film on the named plane with a free face, and under uniaxial stress a bar along the named direction with free sides, both by linear elasticity. Slopes are for the printed orientation under each equivalent plane or direction. The series takes at each sign the one that lowers the energy most, as if the defect could turn. Each charge is oriented and turned by itself, so the difference of two charges' printed slopes needn't be a level's. The values hold only for the printed form and its copies under the host's symmetry. Any form on an unlike site or along an unlike bond (basal instead of along c, or the reverse) wasn't strained, though it can lie close in energy and have slopes of the other sign.", "notes": ["By the search it can also take the charge +2 and +3, at which it wasn't strained.", "At a biaxial strain of +2% in HSE06, the charge -1 may have changed its form, as an atom moved 0.48 Å and its energy is 237 meV lower than the stresses account for."], "host_crystal": {"space_group": "P6_3mc", "a_b_c_Å": {"HSE06": [3.073, 3.073, 10.056], "DD-r²SCAN": [3.069, 3.069, 10.048], "r²SCAN": [3.078, 3.078, 10.077]}, "volume_per_atom_Å3": {"HSE06": 10.28, "DD-r²SCAN": 10.25, "r²SCAN": 10.33}, "bulk_modulus_GPa": {"HSE06": 233, "DD-r²SCAN": 235, "r²SCAN": 227}, "elastic_constants_in_HSE06_GPa": {"C11": 528, "C12": 115, "C13": 58, "C33": 577, "C44": 171, "C66": 207}, "band_gap_eV": {"HSE06": 3.15, "DD-r²SCAN": 3.51, "r²SCAN": 2.61}, "gap_under_pressure_meV_per_GPa": {"HSE06": 2.4, "DD-r²SCAN": 3.0, "r²SCAN": 2.2, "G₀W₀": 4.4}, "dipole_to_add_per_unit_charge_for_the_conduction_band_in_HSE06_eV": [-2.6, -2.6, 6.7, 0.0, 0.0, 0.0]}, "states": [{"charge": 1, "net_spin_μB": 0, "structure_in_HSE06": {"point_group_within_0.1_Å": "3m", "in_words": "One P has 3 C at 1.85 Å, and lies on a site of Si, which in the perfect crystal has 4 neighbours at a mean 1.89 Å. A site of C, which in the perfect crystal has 4 neighbours at a mean 1.88 Å, is empty, with 3 Si at 1.88 Å and 1 P at 1.96 Å from its middle.", "nearest_atoms_Å": ["P 0.00 0.00 -0.98", "C 1.51 -0.87 -1.60", "C 0.00 1.74 -1.60", "C -1.51 -0.87 -1.60", "Si 0.00 1.75 1.69", "Si -1.51 -0.87 1.69", "Si 1.51 -0.87 1.69"]}, "Bader_charges_and_volumes_in_HSE06": "P +1.37 e and 12.1 Å³; the perfect host's C -2.87 e and 16.3 Å³; the perfect host's Si +2.87 e and 4.3 Å³", "elastic_dipole_eV": {"HSE06": [-11.1, -11.1, 11.9, 0.0, 0.0, 0.0], "DD-r²SCAN": [-10.8, -10.8, 12.7, 0.0, 0.0, 0.0], "r²SCAN": [-10.0, -10.0, 12.5, 0.0, 0.0, 0.0]}, "relaxation_volume_Å3": {"HSE06": -2.3, "DD-r²SCAN": -1.9, "r²SCAN": -1.7}, "relaxation_volume_with_the_Fermi_level_at_the_conduction_band_Å3": {"HSE06": -1.9, "DD-r²SCAN": -1.5, "r²SCAN": -1.3}, "slopes_of_the_formation_energy": {"meV_per_%_of_biaxial_strain": {"(0 0 1)": {"HSE06": 245, "DD-r²SCAN": 238, "r²SCAN": 222}}, "meV_per_%_of_strain_under_uniaxial_stress": {"[1 0 0], [1 1 0], [0 1 0]": {"HSE06": 97, "DD-r²SCAN": 95, "r²SCAN": 89}}}}, {"charge": 0, "net_spin_μB": 1, "structure_in_HSE06": {"point_group_within_0.04_Å": "m", "in_words": "One P has 3 C at 1.85 to 1.86 Å, and lies on a site of Si, which in the perfect crystal has 4 neighbours at a mean 1.88 Å. A site of C, which in the perfect crystal has 4 neighbours at a mean 1.88 Å, is empty, with 2 Si at 1.74 Å, 1 P at 1.89 Å and 1 Si at 1.92 Å from its middle. The largest moments, in μB, are 0.32 on Si, 0.10 on Si and 0.10 on Si.", "nearest_atoms_Å": ["P 0.00 0.00 -0.94", "Si 1.44 -0.69 1.63", "Si 0.13 1.60 1.64", "C -0.01 -1.73 -1.61", "C -1.50 0.86 -1.61", "C 1.50 0.87 -1.61", "Si -1.55 -0.90 1.62"]}, "Bader_charges_and_volumes_in_HSE06": "P +1.40 e and 11.4 Å³", "elastic_dipole_eV": {"HSE06": [-7.1, -15.5, 11.9, -0.5, -0.9, 7.3], "DD-r²SCAN": [-6.7, -15.3, 12.6, -0.5, -0.9, 7.5], "r²SCAN": [-6.4, -14.6, 12.3, -0.5, -0.8, 7.1]}, "relaxation_volume_Å3": {"HSE06": -2.4, "DD-r²SCAN": -2.0, "r²SCAN": -2.0}, "slopes_of_the_formation_energy": {"meV_per_%_of_biaxial_strain": {"(0 0 1)": {"HSE06": 249, "DD-r²SCAN": 242, "r²SCAN": 232}}, "meV_per_%_of_strain_under_uniaxial_stress": {"[1 0 0], [1 1 0]": {"HSE06": 48, "DD-r²SCAN": 45, "r²SCAN": 44}, "[0 1 0]": {"HSE06": 200, "DD-r²SCAN": 200, "r²SCAN": 191}}}}, {"charge": -1, "net_spin_μB": 0, "structure_in_HSE06": {"point_group_within_0.1_Å": "1", "in_words": "One P has 3 C at 1.85 to 1.87 Å, and lies on a site of Si, which in the perfect crystal has 4 neighbours at a mean 1.89 Å. A site of C, which in the perfect crystal has 4 neighbours at a mean 1.88 Å, is empty, with 1 Si at 1.43 Å, 2 Si at 1.83 to 1.84 Å and 1 P at 1.89 Å from its middle. The host's other largest moves are Si by 0.49 Å.", "nearest_atoms_Å": ["P 0.02 0.89 0.33", "Si 1.09 -1.69 0.08", "Si 0.15 -0.97 -2.15", "Si -1.40 -1.87 0.39", "C 1.49 1.82 -0.30", "C -0.03 0.94 2.19", "C -1.50 1.78 -0.28"]}, "Bader_charges_and_volumes_in_HSE06": "P +1.32 e and 11.5 Å³", "elastic_dipole_eV": {"HSE06": [-17.0, 3.3, 3.4, 5.9, -8.2, 6.5], "DD-r²SCAN": [-16.9, 3.6, 4.3, 6.1, -8.5, 7.1], "r²SCAN": [-16.6, 3.6, 4.3, 5.8, -8.1, 6.8]}, "relaxation_volume_Å3": {"HSE06": -2.3, "DD-r²SCAN": -2.0, "r²SCAN": -2.0}, "relaxation_volume_with_the_Fermi_level_at_the_conduction_band_Å3": {"HSE06": -2.7, "DD-r²SCAN": -2.5, "r²SCAN": -2.4}, "slopes_of_the_formation_energy": {"meV_per_%_of_biaxial_strain": {"(0 0 1)": {"HSE06": 144, "DD-r²SCAN": 141, "r²SCAN": 138}}, "meV_per_%_of_strain_under_uniaxial_stress": {"[1 0 0]": {"HSE06": 180, "DD-r²SCAN": 179, "r²SCAN": 176}, "[1 1 0]": {"HSE06": -73, "DD-r²SCAN": -79, "r²SCAN": -76}, "[0 1 0]": {"HSE06": 64, "DD-r²SCAN": 69, "r²SCAN": 65}}}}], "levels": [{"transition": "(+1/0)", "notes": ["These charges' lowest forms are different centres, on unlike sites, along unlike axes or with their parts exchanged. So this level and its shifts hold only if the defect can move from one to the other."], "above_the_valence_band_eV": {"HSE06": 2.15, "DD-r²SCAN": 2.25, "r²SCAN": 1.73}, "growth_of_its_distance_from_the_valence_band_meV_per_GPa": {"HSE06": -1, "DD-r²SCAN": -1, "r²SCAN": -2}, "growth_of_its_distance_from_the_conduction_band_meV_per_GPa": {"HSE06": 3, "DD-r²SCAN": 4, "r²SCAN": 4}}, {"transition": "(0/-1)", "notes": ["These charges' lowest forms are different centres, on unlike sites, along unlike axes or with their parts exchanged. So this level and its shifts hold only if the defect can move from one to the other."], "above_the_valence_band_eV": {"HSE06": 2.49, "DD-r²SCAN": 2.69, "r²SCAN": 2.12}, "growth_of_its_distance_from_the_valence_band_meV_per_GPa": {"HSE06": 0, "DD-r²SCAN": 0, "r²SCAN": 0}, "growth_of_its_distance_from_the_conduction_band_meV_per_GPa": {"HSE06": 2, "DD-r²SCAN": 3, "r²SCAN": 2}}], "agreement_of_the_methods": "Each of the defect's volumes and slopes has 3 methods. Of the 15 that aren't close to zero, they agree on every sign, and their range is a median 9% of the largest size.", "series_in_HSE06": {"hydrostatic_pressure": {"volume_change_%": [-1.5, 0.0, 1.5], "pressure_GPa": [3.6, 0.0, -3.38], "band_gap_eV": [3.154, 3.146, 3.137], "charge_+1": {"change_in_formation_energy_meV": [-56, 0, 43], "the_same_at_the_conduction_band_meV": [-48, 0, 34], "mean_distance_from_P_to_its_3_nearest_C_Å": [1.84, 1.849, 1.859], "mean_distance_from_an_empty_site_of_C_to_its_neighbours_Å": [1.882, 1.902, 1.923]}, "charge_0": {"change_in_formation_energy_meV": [-58, 0, 45], "mean_distance_from_P_to_its_3_nearest_C_Å": [1.843, 1.852, 1.861], "mean_distance_from_an_empty_site_of_C_to_its_neighbours_Å": [1.803, 1.821, 1.84]}, "charge_-1": {"change_in_formation_energy_meV": [-58, 0, 46], "mean_distance_from_P_to_its_3_nearest_C_Å": [1.853, 1.862, 1.871], "mean_distance_from_an_empty_site_of_C_to_its_neighbours_Å": [1.732, 1.747, 1.762]}, "(+1/0)_between_different_centres_above_the_valence_band_eV": [2.15, 2.152, 2.155], "(0/-1)_between_different_centres_above_the_valence_band_eV": [2.495, 2.495, 2.495]}, "biaxial_strain_on_(0 0 1)": {"strain_%": [-2.0, -1.0, 0.0, 1.0, 2.0], "stress_GPa": [-13.71, -6.58, 0.0, 6.06, 11.62], "volume_change_per_unit_strain": 1.8, "band_gap_eV": [2.986, 3.073, 3.146, 3.145, 3.042], "rise_of_the_valence_top_beyond_its_mean_slope_meV": [14, 3, 0, 62, 158], "charge_+1": {"change_in_formation_energy_meV": [-566, -264, 0, 283, 554], "the_same_at_the_conduction_band_meV": [-726, -337, 0, 282, 450], "mean_distance_from_P_to_its_3_nearest_C_Å": [1.819, 1.834, 1.849, 1.866, 1.883], "mean_distance_from_an_empty_site_of_C_to_its_neighbours_Å": [1.853, 1.877, 1.902, 1.929, 1.958]}, "charge_0": {"change_in_formation_energy_meV": [-585, -271, 0, 227, 409], "mean_distance_from_P_to_its_3_nearest_C_Å": [1.82, 1.836, 1.852, 1.869, 1.887], "mean_distance_from_an_empty_site_of_C_to_its_neighbours_Å": [1.782, 1.801, 1.821, 1.843, 1.866]}, "charge_-1": {"change_in_formation_energy_meV": [-420, -179, 0, 52, -338], "mean_distance_from_P_to_its_3_nearest_C_Å": [1.843, 1.853, 1.862, 1.872, 1.876], "mean_distance_from_an_empty_site_of_C_to_its_neighbours_Å": [1.71, 1.728, 1.747, 1.769, 1.787]}, "(+1/0)_between_different_centres_above_the_valence_band_eV": [2.133, 2.145, 2.152, 2.096, 2.007], "(0/-1)_between_different_centres_above_the_valence_band_eV": [2.659, 2.587, 2.495, 2.32, 1.748], "notes": ["At +2%, the two levels of the charge 0 are in reverse order, so these forms give it no stable range there, though another of its centres might."]}, "uniaxial_stress_along_[1 0 0]_unless_another_is_named": {"strain_%": [-1.0, 0.0, 1.0], "stress_GPa": [-5.12, 0.0, 4.87], "volume_change_per_unit_strain": 0.71, "band_gap_eV": [3.04, 3.146, 3.068], "rise_of_the_valence_top_beyond_its_mean_slope_meV": [55, 0, 50], "charge_+1": {"change_in_formation_energy_meV": [-53, 0, 135], "the_same_at_the_conduction_band_meV": [-159, 0, 57], "mean_distance_from_P_to_its_3_nearest_C_Å": [1.843, 1.849, 1.856], "mean_distance_from_an_empty_site_of_C_to_its_neighbours_Å": [1.892, 1.902, 1.913]}, "charge_0": {"direction": ["[0 1 0]", null, "[1 0 0]"], "change_in_formation_energy_meV": [-208, 0, 26], "mean_distance_from_P_to_its_3_nearest_C_Å": [1.846, 1.852, 1.858], "mean_distance_from_an_empty_site_of_C_to_its_neighbours_Å": [1.816, 1.821, 1.828]}, "charge_-1": {"direction": ["[1 0 0]", null, "[1 1 0]"], "change_in_formation_energy_meV": [-249, 0, -130], "mean_distance_from_P_to_its_3_nearest_C_Å": [1.856, 1.862, 1.864], "mean_distance_from_an_empty_site_of_C_to_its_neighbours_Å": [1.743, 1.747, 1.756]}, "(+1/0)_between_different_centres_above_the_valence_band_eV": [1.997, 2.152, 2.043], "(0/-1)_between_different_centres_above_the_valence_band_eV": [2.454, 2.495, 2.339]}}, "run_times": ["HSE06 relaxation and search for lower states of the perfect supercell, in the DFT code (400 atoms): 36 s on one H200.", "HSE06 relaxation and search for lower states, in the DFT code, 4 runs (399 atoms): 32 to 34 s each on one H200.", "HSE06 relaxations and searches for lower states under strain of the perfect supercell, in the DFT code, 4 runs (400 atoms): 63 to 113 s each on one H200.", "HSE06 relaxations and searches for lower states under strain, in the DFT code, 3 runs (399 atoms): 185 to 240 s each on one H200.", "HSE06 relaxations and searches for lower states under strain of the perfect supercell, in the DFT code (400 atoms): 61 s on one H100.", "DD-r²SCAN relaxation and search for lower states of the perfect supercell, in the DFT code (400 atoms): 45 s on one H100.", "DD-r²SCAN relaxation and search for lower states, in the DFT code, 3 runs (399 atoms): 41 to 46 s each on one H200.", "r²SCAN relaxation and search for lower states of the perfect supercell, in the DFT code (400 atoms): 122 s on 16 vCPUs (AMD EPYC).", "r²SCAN relaxation and search for lower states, in the DFT code, 3 runs (399 atoms): 140 to 336 s each on 16 vCPUs (AMD EPYC, Intel Xeon)."]}